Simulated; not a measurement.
{"material": "P2₁/c Pb₂O₃(100) on P-4m2 AlInP₂(112) [zincblende (110)]", "family": "junctions of semiconductors and insulators", "design": {"substrate": "AlInP2", "film": "Pb2O3", "fit": 1}, "method": "One abrupt interface between two stoichiometric slabs in vacuum, at 0 K, with the film strained to the substrate. Indices are on the axes of each space group's standard setting. Each crystal was relaxed beforehand in r²SCAN+rVV10 in VASP. The learned potential PET-MAD ranked its faces and endings, and with D3 chose the arrangement, and but for magnetic metals and some other magnets set the film's thinning and inner displacements and each slab's far face, which DFT holds as they are. r²SCAN+rVV10 in our DFT code (PAW, 480 eV, dipole correction) relaxed up to 6 Å on each side of the interface, and the same atoms of each slab alone, for up to three pairs of endings. The values are those of the pair with the highest work of separation less the cost of its two cuts, which is the potential's less what the bare slabs gain in DFT. Band edges are those of the unstrained bulk crystals in HSE06, plus any spin–orbit shift from r²SCAN in VASP, lined up by the atoms' potentials in each slab's middle, and followed to the interface along any field there.", "check_against_measurements": {"summary": "The valence offsets were compared with published measurements on 103 pairs, whatever face was measured, and the conduction offsets on 40, many of them derived from measured gaps. They were 0.91 and 0.93 eV off (root mean square). Half of the valence offsets were within 0.38 eV, but 19 missed by over 1 eV, and the worst by 3.9 eV. Sorted afterwards, those with a face that is said to be made neutral by a partly filled plane, or with a warning of a field, did no better than predicting no change, and those with a gap of over 6 eV were about 1.2 eV off. The work and the dipole are unchecked. About a fifth of the library was added after this comparison: most of its magnets, ordered alloys and semimetals, every crystal of over 24 atoms, and those with Pr, Nd or a noble gas.", "properties": {"valence offset": {"bar": "missed, with a mean error in a change of 0.92 eV, against a bar of 0.35 and 1.76 for predicting no change", "least_change_taken_as_resolved": "0.95 eV"}, "conduction offset": {"bar": "missed, with a mean error in a change of 0.70 eV, against a bar of 0.35 and 1.42 for predicting no change", "least_change_taken_as_resolved": "0.95 eV"}}}, "warnings": ["AlInP₂ is a small ordered cell, which stands for a crystal whose mixed atoms are usually disordered. Its gap and band edges may differ from a random one's by a few tenths of an eV.", "Nothing tests how far the two crystals would react in time, or whether this interface could be grown. Other faces, endings or oxygen contents can give very different values."], "substrate": {"formula": "AlInP2", "space_group": "P-4m2", "lattice_lengths_A": [4.0, 4.0, 5.688], "face": "(112)", "cells_in_the_ending": 1, "outer_planes_before_relaxing": "AlInP₂, AlInP₂ at 2.1 Å", "on_the_relaxed_bare_face": "each element's outermost atom lies at a depth of 0.0 Å for P, 0.7 Å for In and 0.7 Å for Al", "hse06_gap_eV": 2.19, "r2scan_rvv10_gap_without_spin_orbit_coupling_eV": 1.84, "spin_orbit_coupling_included": true, "bare_ionisation_energy_eV": 5.84, "bare_electron_affinity_eV": 3.65}, "film": {"formula": "Pb2O3", "space_group": "P2_1/c", "lattice_lengths_A": [7.562, 5.659, 7.824], "face": "(100)", "cells_in_the_ending": 1, "outer_planes_before_relaxing": "Pb₂O₂, O₂ at 1.4 Å, Pb₂O₂ at 2.2 Å", "on_the_relaxed_bare_face": "each element's outermost atom lies at a depth of 0.0 Å for Pb and 0.1 Å for O", "note": "The lattice lengths are the unstrained crystal's, and the bare levels the strained film's.", "hse06_gap_eV": 1.99, "r2scan_rvv10_gap_without_spin_orbit_coupling_eV": 1.41, "spin_orbit_coupling_included": true, "bare_ionisation_energy_eV": 6.09, "bare_electron_affinity_eV": 4.1}, "fit": "1 cell of Pb₂O₃(100) on 1 of AlInP₂(112), with [010] along [1-10], in 45.4 Å² and 116 atoms; the film is strained by +2.5% and +0.0% in the plane and −0.9% along its normal", "values": {"valence_offset_eV": -1.36, "conduction_offset_eV": -1.56, "work_of_separation_J_per_m2": 1.16, "shortest_distance_across_A": 1.77, "interface_dipole_eV": -1.11, "alignment": "staggered (type II), with the lower conduction edge in Pb₂O₃ and the higher valence edge in AlInP₂"}, "standard_errors": {}, "definitions": {"valence_offset_eV": "The film's valence edge less the substrate's.", "conduction_offset_eV": "The film's conduction edge less the substrate's.", "work_of_separation_J_per_m2": "The energy to part the interface into two relaxed slabs, with the film still strained.", "shortest_distance_across_A": "The shortest distance between an atom of the substrate and one of the film.", "interface_dipole_eV": "How far joining raises the film's levels against the substrate's, from where a common vacuum level puts them."}, "search": ["the learned potential PET-MAD, with D3's dispersion, relaxed 32 placings, and has a work of separation of 1.31 J/m² for this one", "AlInP₂ ends, before relaxing and in one cell of its face, in AlInP₂, AlInP₂ at 2.1 Å", "Pb₂O₃ ends, before relaxing and in one cell of its face, in Pb₂O₂, O₂ at 1.4 Å, Pb₂O₂ at 2.2 Å", "AlInP₂'s indices are on its ordered cell's axes, and its (112) is the (110) face of its parent zincblende"], "other_endings": [], "bonding": "shortest distance across 1.77 Å (O–Al, the film's atom first); contacts within 1.17 times their covalent radii and 0.7 Å of both atoms' shortest: O–Al 2.2 per nm² at 1.77 Å, O–In 2.2 per nm² at 2.18 Å, Pb–P 4.4 per nm² at 2.77–2.84 Å", "structure": {"cell_A": [[5.656, 0.0, 0.0], [0.0, 8.022, 0.0], [0.0, 0.0, 57.6]], "symbols": "P In Al P P In Al P P In Al P P In Al P P In Al P P In Al P P In Al P P In Al P P In Al P Pb Pb O O O O Pb Pb O O O O Pb Pb O O O O Pb Pb Pb Pb O O O O Pb Pb O O O O Pb Pb O O O O Pb Pb Pb Pb O O O O Pb Pb O O O O Pb Pb O O O O Pb Pb Pb Pb O O O O Pb Pb O O O O Pb Pb O O O O Pb Pb", "substrate_atoms": 36, "positions_from_the_learned_potential_A": [[4.18, 5.84, 6.71], [5.26, 7.99, 7.39], [5.23, 3.91, 7.43], [3.98, 2.04, 6.87], [1.39, 3.85, 8.91], [2.83, 5.94, 8.88], [2.82, 1.95, 8.93], [1.42, 0.02, 9.1], [4.22, 1.86, 10.89], [5.63, 3.96, 11.03], [5.64, 7.96, 11.02], [4.2, 6.05, 11.06], [1.41, 7.88, 12.91], [2.83, 1.95, 13.0], [2.83, 5.96, 13.0], [1.41, 4.05, 13.09], [4.24, 5.88, 14.91], [5.66, 7.98, 15.0], [-0.0, 3.97, 15.0], [4.24, 2.05, 15.09], [1.41, 3.89, 16.92], [2.83, 5.98, 17.01], [2.83, 1.97, 17.01], [1.41, 0.06, 17.1], [4.25, 1.88, 18.88], [0.01, 3.97, 19.07], [0.02, 8.0, 19.04], [4.27, 6.09, 19.06], [1.47, 7.92, 20.96], [2.85, 2.03, 20.99], [2.85, 5.98, 20.95], [1.42, 4.11, 21.17], [4.15, 5.84, 22.84], [5.51, 7.94, 22.97], [0.0, 4.09, 23.14], [4.38, 2.13, 22.93], [0.09, 2.06, 50.89], [0.04, 6.07, 50.89], [3.77, 1.17, 50.8], [2.02, 5.18, 50.79], [0.91, 7.99, 49.72], [4.88, 3.98, 49.72], [2.88, 4.73, 49.01], [2.91, 0.72, 49.01], [4.03, 6.73, 48.86], [1.77, 2.71, 48.86], [4.7, 1.43, 47.82], [1.09, 5.44, 47.81], [0.04, 3.46, 47.72], [0.09, 7.47, 47.72], [2.04, 0.22, 47.08], [3.75, 4.22, 47.08], [5.03, 7.11, 45.78], [0.76, 3.1, 45.77], [2.84, 6.47, 45.63], [2.95, 2.46, 45.63], [0.12, 4.73, 44.13], [0.01, 0.72, 44.13], [3.59, 4.09, 43.98], [2.2, 0.07, 43.98], [0.98, 2.95, 42.77], [4.81, 6.96, 42.77], [2.92, 7.8, 42.01], [2.87, 3.79, 42.02], [3.91, 1.78, 41.87], [1.88, 5.79, 41.87], [4.71, 4.43, 40.99], [1.08, 0.42, 40.99], [0.04, 6.43, 40.84], [0.09, 2.42, 40.85], [1.98, 3.26, 40.09], [3.81, 7.27, 40.09], [5.03, 2.12, 38.88], [0.76, 6.13, 38.88], [2.84, 1.48, 38.73], [2.95, 5.49, 38.73], [0.12, 7.77, 37.23], [0.01, 3.75, 37.23], [3.59, 7.12, 37.08], [2.2, 3.11, 37.08], [0.98, 5.99, 35.87], [4.81, 1.97, 35.87], [2.92, 2.81, 35.12], [2.87, 6.82, 35.12], [3.91, 4.81, 34.97], [1.88, 0.8, 34.97], [4.71, 7.46, 34.09], [1.08, 3.45, 34.09], [0.04, 1.45, 33.94], [0.09, 5.46, 33.95], [1.98, 6.29, 33.2], [3.81, 2.28, 33.19], [5.03, 5.16, 31.98], [0.76, 1.15, 31.98], [2.84, 4.52, 31.83], [2.95, 0.5, 31.83], [0.12, 2.78, 30.34], [0.01, 6.78, 30.33], [3.59, 2.13, 30.18], [2.2, 6.14, 30.18], [0.98, 1.01, 28.9], [4.83, 5.0, 28.89], [2.93, 5.82, 28.25], [2.9, 1.81, 28.22], [3.92, 7.87, 27.96], [1.9, 3.84, 27.88], [4.68, 2.52, 27.01], [1.15, 6.47, 27.13], [0.06, 4.54, 26.9], [0.13, 0.51, 26.96], [2.02, 1.38, 26.26], [3.8, 5.39, 26.28], [5.15, 7.86, 25.09], [0.69, 4.18, 24.76], [2.96, 7.14, 25.06], [2.89, 3.24, 25.15]], "relaxed_positions_A": [[4.18, 5.84, 6.71], [5.26, 7.99, 7.39], [5.23, 3.91, 7.43], [3.98, 2.04, 6.87], [1.39, 3.85, 8.91], [2.83, 5.94, 8.88], [2.82, 1.95, 8.93], [1.42, 0.02, 9.1], [4.22, 1.86, 10.89], [5.63, 3.96, 11.03], [5.64, 7.96, 11.02], [4.2, 6.05, 11.06], [1.41, 7.88, 12.91], [2.83, 1.95, 13.0], [2.83, 5.96, 13.0], [1.41, 4.05, 13.09], [4.24, 5.88, 14.91], [5.66, 7.98, 15.0], [0.0, 3.97, 15.0], [4.24, 2.05, 15.09], [1.41, 3.89, 16.92], [2.83, 5.98, 17.01], [2.83, 1.97, 17.01], [1.41, 0.06, 17.1], [4.24, 1.88, 18.91], [0.01, 3.96, 19.05], [0.02, 8.0, 19.04], [4.27, 6.08, 19.07], [1.46, 7.92, 20.98], [2.85, 2.04, 21.0], [2.83, 5.97, 20.94], [1.4, 4.1, 21.18], [4.11, 5.81, 22.87], [5.51, 7.9, 22.94], [-0.0, 4.07, 23.15], [4.36, 2.1, 22.99], [0.1, 2.09, 50.86], [0.05, 6.1, 50.86], [3.78, 1.2, 50.77], [2.03, 5.2, 50.77], [0.92, 8.02, 49.69], [4.89, 4.01, 49.69], [2.89, 4.76, 48.98], [2.92, 0.75, 48.98], [4.04, 6.75, 48.84], [1.77, 2.74, 48.84], [4.71, 1.46, 47.79], [1.1, 5.47, 47.79], [0.05, 3.49, 47.69], [0.1, 7.5, 47.7], [2.05, 0.24, 47.05], [3.76, 4.25, 47.05], [5.04, 7.14, 45.75], [0.77, 3.13, 45.75], [2.85, 6.5, 45.6], [2.95, 2.48, 45.6], [0.13, 4.76, 44.1], [0.02, 0.74, 44.1], [3.6, 4.11, 43.95], [2.21, 0.1, 43.95], [0.99, 2.98, 42.74], [4.82, 6.99, 42.74], [2.92, 7.83, 41.99], [2.88, 3.82, 41.99], [3.91, 1.81, 41.84], [1.89, 5.82, 41.84], [4.72, 4.46, 40.96], [1.09, 0.45, 40.96], [0.05, 6.46, 40.82], [0.1, 2.45, 40.82], [1.99, 3.29, 40.07], [3.82, 7.3, 40.06], [5.04, 2.15, 38.85], [0.77, 6.16, 38.85], [2.85, 1.51, 38.71], [2.95, 5.52, 38.71], [0.13, 7.79, 37.21], [0.02, 3.78, 37.2], [3.6, 7.15, 37.06], [2.21, 3.13, 37.05], [0.99, 6.01, 35.85], [4.82, 2.0, 35.84], [2.92, 2.84, 35.09], [2.88, 6.85, 35.09], [3.91, 4.84, 34.95], [1.89, 0.83, 34.94], [4.72, 7.49, 34.06], [1.09, 3.48, 34.06], [0.05, 1.47, 33.92], [0.1, 5.49, 33.92], [1.99, 6.32, 33.17], [3.82, 2.31, 33.17], [5.04, 5.18, 31.96], [0.77, 1.17, 31.95], [2.85, 4.55, 31.81], [2.95, 0.53, 31.81], [0.13, 2.81, 30.31], [0.02, 6.81, 30.3], [3.6, 2.16, 30.16], [2.21, 6.17, 30.16], [0.97, 1.03, 28.92], [4.84, 5.02, 28.92], [2.94, 5.84, 28.23], [2.89, 1.84, 28.21], [3.92, 7.89, 28.0], [1.9, 3.86, 27.96], [4.69, 2.53, 27.02], [1.13, 6.48, 27.18], [0.08, 4.54, 26.9], [0.13, 0.51, 26.96], [2.0, 1.44, 26.28], [3.8, 5.38, 26.29], [5.21, 7.79, 25.1], [0.69, 4.17, 24.78], [3.0, 7.16, 25.02], [2.89, 3.27, 25.11]], "largest_force_eV_per_A": 0.023}, "run_times": ["structure search with the learned potential PET-MAD and D3 (116 atoms): 281 s on 16 vCPUs (AMD EPYC).", "r²SCAN+rVV10 potentials and edges of a bulk crystal in our DFT code, 2 runs (4 to 20 atoms): 5 to 25 s each on 16 vCPUs (AMD EPYC, Intel Xeon).", "HSE06 band edges of a bulk crystal in our DFT code (4 atoms): 7 s on 16 vCPUs (AMD EPYC).", "HSE06 band edges of a bulk crystal in our DFT code (20 atoms): 13 s on 60 vCPUs (AMD EPYC).", "r²SCAN+rVV10 relaxation of a slab in our DFT code, 3 runs (36 to 116 atoms): 23 to 154 s each on 16 vCPUs (AMD EPYC).", "r²SCAN+rVV10 single point of a slab in our DFT code, 3 runs (36 to 116 atoms): 28 to 119 s each on 16 vCPUs (AMD EPYC, Intel Xeon)."]}